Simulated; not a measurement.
{"formula": "Na3Gd(PO4)2", "space_group": "P-1", "property": "magnetic ground state among collinear orders", "method": {"name": "r²SCAN", "program": "dft", "known_error": "On compounds whose moments are Gd's in our tests, it told rightly whether a magnet has a net moment or is an antiferromagnet in 74 of 88, and gave a net moment to 14 of the 68 antiferromagnets. Its competing phases and elements may have used any of our builds. Put on one zero, their energies agreed within 0.13 meV per atom in nine of ten, but about one magnetic run in fifty ended in another state."}, "notes": ["The moments are spins alone, and a site's is that within a sphere whose radius is about 0.4 of its atom's shortest bond.", "The gap in r²SCAN is typically 20 to 30% too narrow, by our tests."], "caution": "Some of these results are doubtful; see the notes after them.", "values": {"magnetic_order": "ferromagnetic", "kind_of_order_is_decided_in_this_method": false, "net_moment_μB_per_formula_unit": 7.0, "magnetisation_T": 0.48, "site_moments_μB": {"Gd": 6.87}}, "structure": {"cell": {"a": 5.32, "b": 6.918, "c": 9.237, "alpha": 91.86, "beta": 94.63, "gamma": 91.11}, "sites": [["Na", "2i", 0.2239, 0.243, 0.4074], ["Na", "2i", 0.2408, 0.0059, 0.7199], ["Na", "2i", 0.2538, 0.8498, 0.1016], ["Gd", "2i", 0.2704, 0.5228, 0.7843], ["P", "2i", 0.2372, 0.2899, 0.064], ["P", "2i", 0.2718, 0.7276, 0.4163], ["O", "2i", 0.005, 0.2321, 0.143], ["O", "2i", 0.0976, 0.558, 0.3574], ["O", "2i", 0.1668, 0.9196, 0.3659], ["O", "2i", 0.1942, 0.2287, 0.9017], ["O", "2i", 0.288, 0.5105, 0.0719], ["O", "2i", 0.3039, 0.7248, 0.5848], ["O", "2i", 0.461, 0.2958, 0.6396], ["O", "2i", 0.4723, 0.191, 0.1332]], "relaxed_in": "r²SCAN", "starting_structure": "a guess, made by putting other elements into another crystal's structure, and relaxing or resizing it with learned potentials"}, "ground_state": {"method": "r²SCAN", "program": "dft", "energy_above_hull_meV_per_atom": 0}, "notes_on_the_results": {"notes": ["The lowest orders that were compared lie within 1 meV per magnetic atom of each other, so in this method the crystal would order only below about 10 K, if at all, unless other pairs of spins couple more strongly.", "The crystal's relaxation began in space group P1 with 28 atoms in the primitive cell, and ended within 0.03 Å of the higher symmetry of space group P-1.", "The magnetic order is undecided, since the lowest states are too close to rank with confidence. One of them has opposed spins and no net moment, and the values are for another.", "This is the lowest state found from 16 collinear starts. With the two compared states relaxed and with the full k-points, the best other state, in which the share of Gd–Gd pairs that are opposed is all at 4.53 Å, all at 5.11 Å, all at 5.78 Å and none at 6.92 Å, lies within 0.1 meV per Gd of it."]}}